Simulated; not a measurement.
{"material": "P2₁/c La₂SiO₅(100) on C2/c YNbO₄(010)", "family": "junctions of semiconductors and insulators", "design": {"substrate": "YNbO4", "film": "La2SiO5", "fit": 1}, "method": "One abrupt interface between two stoichiometric slabs in vacuum, at 0 K, with the film strained to the substrate. Indices are on the axes of each space group's standard setting. Each crystal was relaxed beforehand in r²SCAN+rVV10 in VASP. The learned potential PET-MAD ranked its faces and endings, and with D3 chose the arrangement, and but for magnetic metals and some other magnets set the film's thinning and inner displacements and each slab's far face, which DFT holds as they are. r²SCAN+rVV10 in our DFT code (PAW, 480 eV, dipole correction) relaxed up to 6 Å on each side of the interface, and the same atoms of each slab alone, for up to three pairs of endings. The values are those of the pair with the highest work of separation less the cost of its two cuts, which is the potential's less what the bare slabs gain in DFT. Band edges are those of the unstrained bulk crystals in HSE06, plus any spin–orbit shift from r²SCAN in VASP, lined up by the atoms' potentials in each slab's middle, and followed to the interface along any field there.", "check_against_measurements": {"summary": "The valence offsets were compared with published measurements on 103 pairs, whatever face was measured, and the conduction offsets on 40, many of them derived from measured gaps. They were 0.91 and 0.93 eV off (root mean square). Half of the valence offsets were within 0.38 eV, but 19 missed by over 1 eV, and the worst by 3.9 eV. Sorted afterwards, those with a face that is said to be made neutral by a partly filled plane, or with a warning of a field, did no better than predicting no change, and those with a gap of over 6 eV were about 1.2 eV off. The work and the dipole are unchecked. About a fifth of the library was added after this comparison: most of its magnets, ordered alloys and semimetals, every crystal of over 24 atoms, and those with Pr, Nd or a noble gas.", "properties": {"valence offset": {"bar": "missed, with a mean error in a change of 0.92 eV, against a bar of 0.35 and 1.76 for predicting no change", "least_change_taken_as_resolved": "0.95 eV"}, "conduction offset": {"bar": "missed, with a mean error in a change of 0.70 eV, against a bar of 0.35 and 1.42 for predicting no change", "least_change_taken_as_resolved": "0.95 eV"}}}, "known_limit": "Our DFT code often warns that a k-mesh, which is shifted off Γ, lacks the crystal's symmetry. For 107 bulk crystals with that warning, the HSE06 gaps were within 0.1 eV of VASP's. Its effect on the slabs is untested.", "warnings": ["Only those faces of La₂SiO₅ that have small cells were tried, so it may have one of lower energy.", "Nothing tests how far the two crystals would react in time, or whether this interface could be grown. Other faces, endings or oxygen contents can give very different values."], "substrate": {"formula": "YNbO4", "space_group": "C2/c", "lattice_lengths_A": [7.042, 10.927, 5.073], "face": "(010)", "cells_in_the_ending": 1, "outer_planes_before_relaxing": "O₂, YNb at 1.0 Å, O₂ at 2.0 Å, O₂ at 2.7 Å", "on_the_relaxed_bare_face": "each element's outermost atom lies at a depth of 0.0 Å for O, 1.0 Å for Y and 1.1 Å for Nb", "hse06_gap_eV": 5.18, "r2scan_rvv10_gap_without_spin_orbit_coupling_eV": 4.1, "spin_orbit_coupling_included": true, "bare_ionisation_energy_eV": 8.47, "bare_electron_affinity_eV": 3.29}, "film": {"formula": "La2SiO5", "space_group": "P2_1/c", "lattice_lengths_A": [9.279, 7.502, 7.012], "face": "(100)", "cells_in_the_ending": 1, "outer_planes_before_relaxing": "La₂O₂, O₂ at 0.4 Å, Si₂O₂ at 1.0 Å, O₄ at 2.6 Å", "on_the_relaxed_bare_face": "each element's outermost atom lies at a depth of 0.0 Å for O, 0.1 Å for La and 0.6 Å for Si", "note": "The lattice lengths are the unstrained crystal's, and the bare levels the strained film's.", "hse06_gap_eV": 6.24, "r2scan_rvv10_gap_without_spin_orbit_coupling_eV": 5.07, "spin_orbit_coupling_included": true, "bare_ionisation_energy_eV": 5.98, "bare_electron_affinity_eV": -0.26}, "fit": "1 cell of La₂SiO₅(100) on 2 of YNbO₄(010), with [001] along [100], in 53.5 Å² and 192 atoms; the film is strained by +3.0% and −1.3% in the plane and −0.8% along its normal", "values": {"valence_offset_eV": 0.79, "conduction_offset_eV": 1.85, "work_of_separation_J_per_m2": 1.08, "shortest_distance_across_A": 2.27, "interface_dipole_eV": -1.7, "alignment": "staggered (type II), with the lower conduction edge in YNbO₄ and the higher valence edge in La₂SiO₅"}, "standard_errors": {}, "definitions": {"valence_offset_eV": "The film's valence edge less the substrate's.", "conduction_offset_eV": "The film's conduction edge less the substrate's.", "work_of_separation_J_per_m2": "The energy to part the interface into two relaxed slabs, with the film still strained.", "shortest_distance_across_A": "The shortest distance between an atom of the substrate and one of the film.", "interface_dipole_eV": "How far joining raises the film's levels against the substrate's, from where a common vacuum level puts them."}, "search": ["the learned potential PET-MAD, with D3's dispersion, relaxed 32 placings, and has a work of separation of 1.15 J/m² for this one", "YNbO₄ ends, before relaxing and in one cell of its face, in O₂, YNb at 1.0 Å, O₂ at 2.0 Å, O₂ at 2.7 Å", "La₂SiO₅ ends, before relaxing and in one cell of its face, in La₂O₂, O₂ at 0.4 Å, Si₂O₂ at 1.0 Å, O₄ at 2.6 Å"], "other_endings": [], "bonding": "shortest distance across 2.27 Å (O–Y, the film's atom first); contacts within 1.17 times their covalent radii and 0.7 Å of both atoms' shortest: O–Y 5.6 per nm² at 2.27–2.97 Å, La–O 7.5 per nm² at 2.39–2.87 Å", "structure": {"cell_A": [[-4.672, 5.27, 0.0], [-5.474, -5.27, 0.0], [0.0, 0.0, 60.48]], "symbols": "O O Y Nb O O O O Nb Y O O O O Y Nb O O O O Nb Y O O O O Y Nb O O O O Nb Y O O O O Y Nb O O O O Nb Y O O O O Y Nb O O O O Nb Y O O O O Y Nb O O O O Nb Y O O O O Y Nb O O O O Nb Y O O O O Y Nb O O O O Nb Y O O O O La La O O Si Si O O O O O O La La La La O O O O O O Si Si O O La La O O O O La La O O Si Si O O O O O O La La La La O O O O O O Si Si O O La La O O O O La La O O Si Si O O O O O O La La La La O O O O O O Si Si O O La La O O", "substrate_atoms": 96, "positions_from_the_learned_potential_A": [[-5.32, -1.09, 6.73], [-2.28, 1.1, 6.72], [-3.6, 2.64, 7.71], [-6.34, 0.0, 7.78], [-7.56, -1.26, 8.6], [-5.52, -4.01, 8.61], [-2.63, 1.31, 9.41], [-4.57, 3.96, 9.41], [-3.8, 0.0, 10.19], [-6.54, -2.63, 10.44], [-5.01, 0.84, 11.31], [-7.67, -0.84, 11.31], [-2.41, 1.79, 12.2], [-4.8, 3.48, 12.2], [-6.34, -0.0, 13.09], [-3.6, 2.64, 13.34], [-4.76, 1.34, 14.16], [-7.92, -1.34, 14.16], [-5.38, -1.34, 14.85], [-2.23, 1.34, 14.85], [-6.54, -2.64, 15.67], [-3.8, 0.0, 15.91], [-7.74, -1.79, 16.81], [-5.35, -3.48, 16.81], [-5.15, -0.84, 17.66], [-2.46, 0.84, 17.66], [-3.6, 2.64, 18.56], [-6.34, -0.0, 18.8], [-7.5, -1.3, 19.62], [-5.58, -3.97, 19.62], [-2.64, 1.3, 20.31], [-4.56, 3.97, 20.31], [-3.8, 0.0, 21.13], [-6.54, -2.64, 21.37], [-5.0, 0.84, 22.27], [-7.68, -0.84, 22.27], [-2.39, 1.79, 23.13], [-4.79, 3.51, 23.1], [-6.34, -0.0, 24.0], [-3.62, 2.64, 24.23], [-4.9, 1.42, 24.97], [-7.79, -1.41, 25.07], [-5.26, -1.39, 25.92], [-2.43, 1.31, 25.75], [-6.67, -2.65, 26.44], [-3.73, -0.23, 27.09], [-7.6, -1.76, 27.77], [-5.88, -3.88, 27.6], [-4.92, 4.18, 6.73], [-7.35, 1.1, 6.72], [-4.0, -2.63, 7.71], [-1.27, 0.0, 7.78], [-2.49, -1.26, 8.6], [-5.11, 1.26, 8.61], [-7.7, 1.31, 9.41], [-4.97, -1.31, 9.41], [-8.88, 0.0, 10.19], [-6.14, 2.64, 10.44], [-5.41, -4.43, 11.31], [-2.6, -0.84, 11.31], [-7.48, 1.79, 12.2], [-5.2, -1.79, 12.2], [-1.27, -0.0, 13.09], [-4.01, -2.64, 13.34], [-5.17, -3.93, 14.16], [-2.84, -1.34, 14.16], [-4.98, 3.93, 14.85], [-7.3, 1.34, 14.85], [-6.14, 2.64, 15.67], [-8.88, 0.0, 15.91], [-2.66, -1.79, 16.81], [-4.95, 1.79, 16.81], [-4.75, 4.43, 17.66], [-7.54, 0.84, 17.66], [-4.01, -2.64, 18.56], [-1.27, -0.0, 18.8], [-2.43, -1.3, 19.62], [-5.18, 1.3, 19.62], [-7.72, 1.3, 20.31], [-4.97, -1.3, 20.31], [-8.88, 0.0, 21.13], [-6.14, 2.64, 21.37], [-5.4, -4.43, 22.27], [-2.61, -0.84, 22.27], [-7.48, 1.79, 23.2], [-5.18, -1.78, 23.19], [-1.28, -0.0, 24.0], [-4.01, -2.63, 24.32], [-5.23, -3.91, 25.07], [-2.75, -1.41, 25.17], [-4.76, 3.92, 25.75], [-7.4, 1.33, 25.94], [-6.0, 2.59, 26.46], [-8.86, 0.05, 26.96], [-1.91, -1.52, 27.77], [-4.97, 1.59, 27.62], [-1.87, 1.52, 53.76], [-4.54, 3.98, 53.6], [-5.58, -2.17, 53.74], [-6.11, 2.27, 53.72], [-7.3, -0.65, 53.74], [-2.84, -1.15, 53.75], [-2.83, 0.38, 53.14], [-8.77, -0.41, 53.07], [-4.23, -4.03, 53.08], [-4.45, 0.71, 53.1], [-2.47, 0.38, 51.5], [-8.76, -0.73, 51.43], [-5.42, -1.94, 51.5], [-6.33, 2.11, 51.48], [-3.83, -3.64, 50.58], [-4.81, 0.3, 50.63], [-7.41, -2.59, 50.37], [-5.54, 4.11, 50.4], [-5.86, -4.25, 49.49], [-4.09, 2.31, 49.51], [-3.36, -1.45, 49.44], [-6.94, -0.08, 49.43], [-7.12, -2.18, 47.92], [-5.93, 3.87, 47.95], [-2.9, -1.3, 47.88], [-7.13, -0.53, 47.87], [-8.61, -0.18, 47.28], [-3.12, 0.22, 47.29], [-6.13, -4.31, 47.09], [-4.03, 2.62, 47.08], [-3.62, -2.37, 46.93], [-6.05, 0.2, 46.92], [-4.83, 4.5, 45.31], [-2.4, 1.92, 45.32], [-7.79, 1.16, 45.15], [-4.42, -0.5, 45.15], [-5.32, -2.97, 44.96], [-5.33, 1.91, 44.95], [-5.55, 3.42, 44.36], [-6.8, -2.62, 44.37], [-6.8, -0.97, 44.31], [-2.52, -1.75, 44.29], [-5.12, 3.58, 42.78], [-6.96, -3.05, 42.79], [-8.04, 1.11, 42.74], [-4.38, -0.2, 42.73], [-6.57, -0.59, 41.84], [-2.86, -1.91, 41.83], [-5.39, -4.78, 41.68], [-3.62, 1.81, 41.68], [-8.59, -1.22, 40.77], [-2.1, 0.1, 40.78], [-6.03, 1.59, 40.73], [-4.99, -2.32, 40.72], [-5.15, -4.4, 39.2], [-3.96, 1.64, 39.22], [-5.6, 1.74, 39.15], [-5.15, -2.75, 39.15], [-6.63, -2.4, 38.55], [-5.81, 3.26, 38.56], [-8.83, -1.26, 38.36], [-2.06, 0.4, 38.36], [-6.32, 0.67, 38.2], [-4.08, -2.02, 38.19], [-2.86, 2.27, 36.58], [-0.43, -0.31, 36.59], [-5.82, -1.07, 36.43], [-7.12, 2.54, 36.43], [-8.02, 0.07, 36.24], [-3.36, -0.32, 36.22], [-3.58, 1.2, 35.63], [-9.5, 0.42, 35.64], [-4.83, -3.2, 35.59], [-5.22, 1.3, 35.56], [-3.12, 1.31, 34.07], [-9.67, -0.04, 34.1], [-6.06, -1.07, 34.03], [-7.04, 2.83, 34.02], [-4.54, -2.76, 33.16], [-5.61, 1.08, 32.98], [-8.1, -1.74, 32.98], [-1.61, -0.41, 32.92], [-6.49, -3.49, 32.11], [-4.73, 3.07, 32.09], [-4.05, -0.57, 31.8], [-8.08, 0.73, 31.99], [-7.49, -1.32, 30.65], [-1.85, -0.75, 30.52], [-3.43, -0.34, 30.28], [-7.65, 0.31, 30.45], [-8.79, 0.54, 29.31], [-3.23, 1.22, 29.8], [-6.36, -3.18, 29.81], [-4.95, 2.92, 29.73], [-4.28, -1.13, 29.14], [-6.25, 1.12, 30.32]], "relaxed_positions_A": [[-5.32, -1.09, 6.73], [-2.28, 1.1, 6.72], [-3.6, 2.64, 7.71], [-6.34, 0.0, 7.78], [-7.56, -1.26, 8.6], [-5.52, -4.01, 8.61], [-2.63, 1.31, 9.41], [-4.57, 3.96, 9.41], [-3.8, 0.0, 10.19], [-6.54, -2.63, 10.44], [-5.01, 0.84, 11.31], [-7.67, -0.84, 11.31], [-2.41, 1.79, 12.2], [-4.8, 3.48, 12.2], [-6.34, 0.0, 13.09], [-3.6, 2.64, 13.34], [-4.76, 1.34, 14.16], [-7.92, -1.34, 14.16], [-5.38, -1.34, 14.85], [-2.23, 1.34, 14.85], [-6.54, -2.64, 15.67], [-3.8, 0.0, 15.91], [-7.74, -1.79, 16.81], [-5.35, -3.48, 16.81], [-5.15, -0.84, 17.66], [-2.46, 0.84, 17.66], [-3.6, 2.64, 18.56], [-6.34, 0.0, 18.8], [-7.5, -1.3, 19.62], [-5.58, -3.97, 19.62], [-2.64, 1.3, 20.31], [-4.56, 3.97, 20.31], [-3.8, 0.0, 21.13], [-6.54, -2.64, 21.37], [-5.0, 0.84, 22.27], [-7.68, -0.84, 22.27], [-2.4, 1.78, 23.1], [-4.79, 3.51, 23.07], [-6.34, -0.0, 24.03], [-3.61, 2.64, 24.22], [-4.92, 1.44, 24.95], [-7.78, -1.41, 25.04], [-5.26, -1.37, 25.92], [-2.45, 1.32, 25.73], [-6.69, -2.63, 26.44], [-3.71, -0.23, 27.14], [-7.64, -1.76, 27.75], [-5.91, -3.88, 27.59], [-4.92, 4.18, 6.73], [-7.35, 1.1, 6.72], [-4.0, -2.63, 7.71], [-1.27, 0.0, 7.78], [-2.49, -1.26, 8.6], [-5.11, 1.26, 8.61], [-7.7, 1.31, 9.41], [-4.97, -1.31, 9.41], [-8.88, 0.0, 10.19], [-6.14, 2.64, 10.44], [-5.41, -4.43, 11.31], [-2.6, -0.84, 11.31], [-7.48, 1.79, 12.2], [-5.2, -1.79, 12.2], [-1.27, 0.0, 13.09], [-4.01, -2.64, 13.34], [-5.17, -3.93, 14.16], [-2.84, -1.34, 14.16], [-4.98, 3.93, 14.85], [-7.3, 1.34, 14.85], [-6.14, 2.64, 15.67], [-8.88, 0.0, 15.91], [-2.66, -1.79, 16.81], [-4.95, 1.79, 16.81], [-4.75, 4.43, 17.66], [-7.54, 0.84, 17.66], [-4.01, -2.64, 18.56], [-1.27, 0.0, 18.8], [-2.43, -1.3, 19.62], [-5.18, 1.3, 19.62], [-7.72, 1.3, 20.31], [-4.97, -1.3, 20.31], [-8.88, 0.0, 21.13], [-6.14, 2.64, 21.37], [-5.4, -4.43, 22.27], [-2.61, -0.84, 22.27], [-7.49, 1.79, 23.19], [-5.18, -1.77, 23.18], [-1.28, -0.0, 24.03], [-4.01, -2.63, 24.33], [-5.23, -3.9, 25.06], [-2.75, -1.41, 25.17], [-4.74, 3.93, 25.71], [-7.42, 1.34, 25.94], [-5.99, 2.6, 26.45], [-8.88, 0.06, 26.98], [-1.85, -1.48, 27.75], [-4.97, 1.58, 27.6], [-1.87, 1.5, 53.78], [-4.54, 3.95, 53.62], [-5.58, -2.2, 53.76], [-6.1, 2.24, 53.74], [-7.3, -0.67, 53.76], [-2.83, -1.18, 53.77], [-2.82, 0.35, 53.16], [-8.76, -0.44, 53.09], [-4.22, -4.05, 53.1], [-4.45, 0.68, 53.12], [-2.47, 0.36, 51.52], [-8.75, -0.76, 51.45], [-5.42, -1.96, 51.52], [-6.33, 2.09, 51.5], [-3.83, -3.67, 50.6], [-4.81, 0.27, 50.65], [-7.41, -2.62, 50.39], [-5.53, 4.08, 50.42], [-5.86, -4.28, 49.52], [-4.08, 2.28, 49.53], [-3.36, -1.48, 49.46], [-6.93, -0.1, 49.45], [-7.12, -2.2, 47.95], [-5.93, 3.84, 47.97], [-2.89, -1.33, 47.9], [-7.12, -0.55, 47.89], [-8.6, -0.2, 47.3], [-3.11, 0.19, 47.31], [-6.13, -4.33, 47.11], [-4.03, 2.6, 47.1], [-3.62, -2.4, 46.95], [-6.05, 0.18, 46.94], [-4.83, 4.47, 45.33], [-2.4, 1.89, 45.34], [-7.79, 1.14, 45.17], [-4.41, -0.53, 45.18], [-5.32, -3.0, 44.98], [-5.33, 1.88, 44.97], [-5.55, 3.4, 44.38], [-6.8, -2.65, 44.39], [-6.8, -1.0, 44.33], [-2.52, -1.77, 44.31], [-5.12, 3.55, 42.81], [-6.95, -3.08, 42.81], [-8.04, 1.09, 42.76], [-4.37, -0.23, 42.75], [-6.56, -0.62, 41.86], [-2.86, -1.94, 41.86], [-5.38, -4.81, 41.7], [-3.62, 1.78, 41.7], [-8.58, -1.24, 40.79], [-2.1, 0.07, 40.8], [-6.03, 1.56, 40.75], [-4.99, -2.35, 40.74], [-5.15, -4.43, 39.22], [-3.95, 1.62, 39.24], [-5.59, 1.72, 39.17], [-5.15, -2.78, 39.17], [-6.63, -2.43, 38.57], [-5.81, 3.24, 38.59], [-8.83, -1.29, 38.38], [-2.06, 0.37, 38.38], [-6.32, 0.65, 38.22], [-4.08, -2.05, 38.21], [-2.85, 2.24, 36.61], [-0.42, -0.33, 36.62], [-5.81, -1.09, 36.45], [-7.11, 2.52, 36.45], [-8.02, 0.05, 36.26], [-3.36, -0.35, 36.24], [-3.58, 1.17, 35.65], [-9.49, 0.39, 35.66], [-4.82, -3.22, 35.61], [-5.22, 1.27, 35.59], [-3.13, 1.28, 34.08], [-9.67, -0.06, 34.11], [-6.06, -1.1, 34.01], [-7.03, 2.8, 34.0], [-4.54, -2.8, 33.2], [-5.6, 1.05, 33.02], [-8.1, -1.76, 32.99], [-1.62, -0.44, 32.93], [-6.5, -3.5, 32.12], [-4.73, 3.04, 32.09], [-4.03, -0.6, 31.78], [-8.08, 0.7, 31.98], [-7.51, -1.36, 30.62], [-1.81, -0.74, 30.51], [-3.41, -0.38, 30.26], [-7.65, 0.28, 30.45], [-8.8, 0.51, 29.3], [-3.22, 1.17, 29.71], [-6.36, -3.24, 29.84], [-4.92, 2.9, 29.75], [-4.25, -1.2, 29.12], [-6.26, 1.09, 30.28]], "largest_force_eV_per_A": 0.065}, "run_times": ["structure search with the learned potential PET-MAD and D3 (192 atoms): 468 s on 16 vCPUs (AMD EPYC).", "r²SCAN+rVV10 potentials and edges of a bulk crystal in our DFT code, 2 runs (12 to 32 atoms): 5 to 19 s each on 16 vCPUs (AMD EPYC, Intel Xeon).", "HSE06 band edges of a bulk crystal in our DFT code (12 atoms): 24 s on 16 vCPUs (Intel Xeon).", "HSE06 band edges of a bulk crystal in our DFT code (32 atoms): 12 s on 60 vCPUs (AMD EPYC).", "r²SCAN+rVV10 relaxation of a slab in our DFT code, 3 runs (96 to 192 atoms): 65 to 600 s each on 16 vCPUs (AMD EPYC, Intel Xeon).", "r²SCAN+rVV10 single point of a slab in our DFT code, 3 runs (96 to 192 atoms): 48 to 257 s each on 16 vCPUs (AMD EPYC)."]}